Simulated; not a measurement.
{"formula": "YHfRh", "space_group": "Pnma", "property": "orbital make-up of the electronic states", "method": {"name": "r²SCAN, with Löwdin's projections of the states", "program": "our DFT code", "known_error": "In our tests on 61 crystals, our DFT code and VASP agreed within 0.05 eV on a centre and 1 point on a share nine times in ten, but another choice of orbitals often changes a share by 10 to 60% of itself, and typically moves a centre by 0.1 eV, or by 0.3 for an early metal's d and 0.7 for a metal's p."}, "notes": ["Our DFT code projects the states on free atoms' orbitals, made orthogonal by Löwdin's method, and our own script averages over energy, so counts and shares are approximate.", "A shell's centre is the mean energy of the middle 80% of its filled states, over all its element's atoms, and its marks are the means around their 10% and 90% points. Its count includes its share of the bonds, so a formally empty shell has one too.", "Energies are from the Fermi level, and states are counted down to −12 eV, or −17 for Y 4d and Hf 5d. A shell may have gaps between its marks, so its centre is a mean and needn't be a level. Weight in a distant band can pull a mark far out, and the centre too.", "Densities of states are of both spins, and are converged to about 5%, except beside narrow peaks and in dips. Those at the Fermi level are averaged over about 0.1 eV, so beside a steep edge they take in its tail.", "The rest of the states lies in shells that aren't named, such as most elements' outer s, or in no orbital, as between the atoms. Most metals' empty p shells aren't projected on, so their neighbours' counts and shares take in part of that weight.", "The d shell of Y is wide enough to take in part of the neighbours' states, so its weight in the filled states and at the Fermi level can be too high.", "These states are calculated without spin–orbit coupling, which would split Hf 5d."], "values": {"filled_shells": {"Y 4d": {"electrons_per_atom": 2.0, "centre_eV": -1.95, "lower_mark_eV": -3.8, "upper_mark_eV": -0.3}, "Hf 5d": {"electrons_per_atom": 2.9, "centre_eV": -2.06, "lower_mark_eV": -3.7, "upper_mark_eV": -0.3}, "Rh 4d": {"electrons_per_atom": 8.3, "centre_eV": -2.96, "lower_mark_eV": -3.7, "upper_mark_eV": -2.1}}, "states_at_the_fermi_level_per_eV_per_atom": 0.81, "mean_states_per_eV_per_atom_in_ranges_from_the_fermi_level": {"−1.5 to 0 eV": 0.67, "−0.3 to 0 eV": 0.86, "0 to 0.3 eV": 0.77, "0 to 1.5 eV": 0.84}, "shares_at_the_fermi_level_percent": {"Hf 5d": 39, "Y 4d": 30, "Rh 4d": 9, "the rest": 21}, "states_at_the_fermi_level_per_eV_per_atom_of_its_element": {"Y 4d": 0.74, "Hf 5d": 0.96, "Rh 4d": 0.22}}, "structure": {"cell": {"a": 6.98, "b": 4.585, "c": 8.268}, "sites": [["Y", "4c", 0.0154, 0.25, 0.1781], ["Hf", "4c", 0.139, 0.25, 0.5752], ["Rh", "4c", 0.271, 0.25, 0.9131]], "relaxed_in": "r²SCAN", "starting_structure": "a guess, made by putting other elements into another crystal's structure, and relaxing or resizing it with learned potentials"}, "ground_state": {"method": "r²SCAN", "program": "our DFT code", "energy_above_hull_meV_per_atom": 0, "magnetic_order": "none"}, "notes_on_the_results": {"notes": ["Within 1.5 eV of the Fermi level the density of states, per eV and atom and averaged over about 0.1 eV, is highest (1.46) at the upper end of that range. Within 1.5 eV of the Fermi level it is lowest (0.40) at −0.90 eV."]}, "run_times": {"this_property": ["Our DFT code, r²SCAN single point with density of states (12 atoms, 200 k-points, 1,120-point k-mesh for the density of states): 63 s on 16 vCPUs (AMD EPYC)."]}}